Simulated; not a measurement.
{"series": "Adsorption of fluorinating gases on Ir(111), with a quarter layer of O in fcc hollows (2×2)", "what_changes": "the gas", "about": "These values are gathered from the members' own records, and the series may have further members that aren't given here. A pair of members is compared in the methods that have both. The methods disagree on it if two put it in opposite orders, each by more than any stated margin, and it's otherwise too close to tell if one is within that margin. Signs are counted likewise. A percentage is null where the mean size is within the margin. Agreement between methods doesn't show that they're right.", "quantities": [{"quantity": "adsorption energy, in eV", "methods_and_checks": ["Plane-wave PAW DFT, with one adsorbate in a periodic slab's cell. A learned potential proposed the poses, r²SCAN+rVV10 relaxed the best, and the other functionals took its lowest structure, which they relaxed again on metals and left as it was elsewhere, so another form may be lower in them. Each value is for the lowest structure found in which the adsorbate stays whole, counted from the clean slab and the free adsorbate, and is negative for binding. A member that reacted in every start, or in effect in its lowest structure, is missing. Reactions weren't searched for and no barrier was calculated, so a member with no remark on a lower product may be only metastable too. Members can also differ in their cell, as each one's coverage shows, and unlike surfaces in their slab's thickness and in how fully they're ended."], "members": [{"member": "HF", "note": "1.0 per nm²; F partly bonded to the surface's Ir at 2.57 Å, hydrogen-bonded; the search also met a lower product of a reaction, at -0.53 eV in r²SCAN+rVV10; its class is unchecked against measurements", "r²SCAN+rVV10": -0.39, "rev-vdW-DF2": -0.26, "vdW-DF2": -0.27}, {"member": "NF3", "note": "1.0 per nm²; N bonded to the surface's Ir at 2.07 Å; the search also met a lower product of a reaction, at -3.67 eV in r²SCAN+rVV10; its class is unchecked against measurements", "r²SCAN+rVV10": -0.65, "rev-vdW-DF2": -0.42, "vdW-DF2": -0.22}, {"member": "SF4", "note": "1.0 per nm²; S bonded to the surface's Ir at 2.23 Å; the search also met a lower product of a reaction, at -2.18 eV in r²SCAN+rVV10; its class is unchecked against measurements", "r²SCAN+rVV10": -0.82, "rev-vdW-DF2": -0.38, "vdW-DF2": -0.33}, {"member": "SF6", "note": "1.0 per nm²; no bond to the surface; its class is unchecked against measurements", "r²SCAN+rVV10": -0.36, "rev-vdW-DF2": -0.24, "vdW-DF2": -0.27}, {"member": "ClF3", "note": "1.0 per nm²; F bonded to the surface's Ir at 2.06 Å, with 1 Cl–F bond much stretched; the search also met a lower product of a reaction, at -7.30 eV in r²SCAN+rVV10; its class is unchecked against measurements; its own record has a doubt", "r²SCAN+rVV10": -0.95, "rev-vdW-DF2": -0.83}, {"member": "XeF2", "note": "1.0 per nm²; Xe partly bonded to the surface's Ir at 3.36 Å; the search also met a lower product of a reaction, at -4.50 eV in r²SCAN+rVV10; its class is unchecked against measurements", "r²SCAN+rVV10": -0.47, "rev-vdW-DF2": -0.32, "vdW-DF2": -0.31}], "agreement": {"margin": 0.05, "all methods": {"on_each_member's_sign": {"agree": 6, "disagree": 0}, "on_each_pair's_order": {"agree": 7, "disagree": 1, "too_close_to_tell": 7}}, "rev-vdW-DF2 against r²SCAN+rVV10": {"on_each_member's_sign": {"agree": 6, "disagree": 0}, "on_each_pair's_order": {"agree": 13, "disagree": 0, "too_close_to_tell": 2}, "mean_difference": 0.198, "mean_absolute_difference_as_percent_of_the_mean_size": 32.7, "mean_absolute_difference_in_changes_between_members_as_percent_of_their_mean_size": 44.1}, "vdW-DF2 against r²SCAN+rVV10": {"on_each_member's_sign": {"agree": 5, "disagree": 0}, "on_each_pair's_order": {"agree": 3, "disagree": 1, "too_close_to_tell": 6}, "mean_difference": 0.258, "mean_absolute_difference_as_percent_of_the_mean_size": 48.0, "mean_absolute_difference_in_changes_between_members_as_percent_of_their_mean_size": 94.1}}}]}